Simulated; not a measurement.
{"series": "Ordered monolayers: R–PO(OH)₂ → RPO₃H* + ½ H₂; bare Au(111); 2.75 molecules per nm²", "what_changes": "the tail", "about": "These values are gathered from the members' own records, and the series may have further members that aren't given here. A pair of members is compared in the methods that have both. The methods disagree on it if two put it in opposite orders, each by more than any stated margin, and it's otherwise too close to tell if one is within that margin. Signs are counted likewise. A percentage is null where the mean size is within the margin. Agreement between methods doesn't show that they're right.", "quantities": [{"quantity": "the energy of the equation, per molecule, in eV", "methods_and_checks": ["Plane-wave PAW DFT in VASP 6.6.1, at 0 K with no vibrations. rev-vdW-DF2 relaxed the structures, and r²SCAN+rVV10, optB88-vdW and BEEF-vdW are single points on those. These calculations missed our marks against measured monolayers, as their changes of work function are off by 69 to 87%, mostly too negative, and their energies are unchecked. A second, harder search of 55 random layers found a packing over 0.1 eV lower for 3 of them, by up to 0.3 eV (16%). It moved their changes of work function, which depend strongly on the packing, by about 0.14 eV (12%) on average, and by up to 1.6 eV."], "members": [{"member": "R = 1H,1H,2H,2H-perfluorohexyl", "rev-vdW-DF2": -0.79, "r²SCAN+rVV10": -1.02, "optB88-vdW": -1.12, "BEEF-vdW": -0.47}, {"member": "R = pentafluorophenyl", "rev-vdW-DF2": -0.63, "r²SCAN+rVV10": -0.83, "optB88-vdW": -0.84, "BEEF-vdW": -0.23}, {"member": "R = 1H,1H,2H,2H-perfluorodecyl", "rev-vdW-DF2": -1.04, "r²SCAN+rVV10": -1.34, "optB88-vdW": -1.59, "BEEF-vdW": -0.86}], "agreement": {"margin": 0.1, "all methods": {"on_each_member's_sign": {"agree": 3, "disagree": 0}, "on_each_pair's_order": {"agree": 3, "disagree": 0}}, "r²SCAN+rVV10 against rev-vdW-DF2": {"on_each_member's_sign": {"agree": 3, "disagree": 0}, "on_each_pair's_order": {"agree": 3, "disagree": 0}, "mean_difference": -0.243, "mean_absolute_difference_as_percent_of_the_mean_size": 29.7, "mean_absolute_difference_in_changes_between_members_as_percent_of_their_mean_size": 24.4}, "optB88-vdW against rev-vdW-DF2": {"on_each_member's_sign": {"agree": 3, "disagree": 0}, "on_each_pair's_order": {"agree": 3, "disagree": 0}, "mean_difference": -0.363, "mean_absolute_difference_as_percent_of_the_mean_size": 44.3, "mean_absolute_difference_in_changes_between_members_as_percent_of_their_mean_size": 82.9}, "BEEF-vdW against rev-vdW-DF2": {"on_each_member's_sign": {"agree": 3, "disagree": 0}, "on_each_pair's_order": {"agree": 3, "disagree": 0}, "mean_difference": 0.3, "mean_absolute_difference_as_percent_of_the_mean_size": 36.6, "mean_absolute_difference_in_changes_between_members_as_percent_of_their_mean_size": 53.7}}}, {"quantity": "the change of work function, in eV", "methods_and_checks": ["Plane-wave PAW DFT in VASP 6.6.1, at 0 K with no vibrations. rev-vdW-DF2 relaxed the structures, and r²SCAN+rVV10, optB88-vdW and BEEF-vdW are single points on those. These calculations missed our marks against measured monolayers, as their changes of work function are off by 69 to 87%, mostly too negative, and their energies are unchecked. A second, harder search of 55 random layers found a packing over 0.1 eV lower for 3 of them, by up to 0.3 eV (16%). It moved their changes of work function, which depend strongly on the packing, by about 0.14 eV (12%) on average, and by up to 1.6 eV."], "members": [{"member": "R = 1H,1H,2H,2H-perfluorohexyl", "rev-vdW-DF2": 0.74, "r²SCAN+rVV10": 0.87, "optB88-vdW": 0.8, "BEEF-vdW": 0.95}, {"member": "R = pentafluorophenyl", "rev-vdW-DF2": 0.56, "r²SCAN+rVV10": 0.65, "optB88-vdW": 0.63, "BEEF-vdW": 0.8}, {"member": "R = 1H,1H,2H,2H-perfluorodecyl", "rev-vdW-DF2": 0.79, "r²SCAN+rVV10": 0.92, "optB88-vdW": 0.85, "BEEF-vdW": 1.01}], "agreement": {"margin": 0.3, "all methods": {"on_each_member's_sign": {"agree": 3, "disagree": 0}, "on_each_pair's_order": {"agree": 0, "disagree": 0, "too_close_to_tell": 3}}, "r²SCAN+rVV10 against rev-vdW-DF2": {"on_each_member's_sign": {"agree": 3, "disagree": 0}, "on_each_pair's_order": {"agree": 0, "disagree": 0, "too_close_to_tell": 3}, "mean_difference": 0.117, "mean_absolute_difference_as_percent_of_the_mean_size": 16.7, "mean_absolute_difference_in_changes_between_members_as_percent_of_their_mean_size": null}, "optB88-vdW against rev-vdW-DF2": {"on_each_member's_sign": {"agree": 3, "disagree": 0}, "on_each_pair's_order": {"agree": 0, "disagree": 0, "too_close_to_tell": 3}, "mean_difference": 0.0633, "mean_absolute_difference_as_percent_of_the_mean_size": 9.1, "mean_absolute_difference_in_changes_between_members_as_percent_of_their_mean_size": null}, "BEEF-vdW against rev-vdW-DF2": {"on_each_member's_sign": {"agree": 3, "disagree": 0}, "on_each_pair's_order": {"agree": 0, "disagree": 0, "too_close_to_tell": 3}, "mean_difference": 0.223, "mean_absolute_difference_as_percent_of_the_mean_size": 32.1, "mean_absolute_difference_in_changes_between_members_as_percent_of_their_mean_size": null}}}]}